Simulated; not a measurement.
{"step": "CH2C* → CH2* + C*", "face": "Cu(111)", "method": "r²SCAN+rVV10 single points in two plane-wave PAW programs, our DFT code and VASP 6.6.1 (at 600 eV, mostly on its GW or hard potentials, with real-space projectors and from a rough start in RPBE), on a saddle and the minima on its two sides, as rev-vdW-DF2 made them from a learned potential's path. They share the slab of 64 atoms, the k-mesh and the smearing. Both values are without spin, so that they can be compared. rev-vdW-DF2 found no moment at the saddle, though r²SCAN may have a lower, magnetic state. The minima needn't be the lowest states of the reactants and products, and a star marks what is adsorbed. This tests the programs, and says nothing of the functional's own error.", "bonded": {"before": "C to 3 Cu", "top": "C to 3 Cu (×2)", "after": "C to 4 Cu; C to 3 Cu"}, "top_above_the_minimum_before_it_eV": {"our DFT code": 2.496, "VASP": 2.504, "difference": "0.008 eV, 0.3% of their mean size"}, "top_above_the_minimum_after_it_eV": {"our DFT code": 0.306, "VASP": 0.307, "difference": "0.001 eV, 0.3% of their mean size"}, "run_times": ["r²SCAN+rVV10 single point on a slab in our DFT code, with a search for lower electronic states, 3 runs (68 atoms): 182 to 256 s each on 16 vCPUs (AMD EPYC, Intel Xeon)."]}